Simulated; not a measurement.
{"series": "Grain boundaries in CuAl2 (θ phase): symmetric tilt about [1-10]", "what_changes": "the tilt angle, which is 0° on (001)", "about": "These values are gathered from the members' own records, and the series may have further members that aren't given here. A pair of members is compared in the methods that have both. The methods disagree on it if two put it in opposite orders, each by more than any stated margin, and it's otherwise too close to tell if one is within that margin. Signs are counted likewise. A percentage is null where the mean size is within the margin. Agreement between methods doesn't show that they're right.", "quantities": [{"quantity": "the boundary's energy, in J/m²", "methods_and_checks": ["DFT at 0 K in the DFT code, on the lowest form that a search with potentials found, but for any that was set aside. r²SCAN relaxed it, and PBEsol and RPBE are single points, scaled to their own bulk volumes. The boundary has the crystal's own composition. The parted faces keep the boundary's repeat, with no larger reconstruction, and may keep part of the boundary. A larger repeat or a further search may find a weaker cut. Our energies of conducting compounds' boundaries have no lab check, as we found no usable measurement."], "members": [{"member": "32°, (114)[1-10] symmetric tilt boundary", "r²SCAN": 0.217, "PBEsol": 0.24, "RPBE": 0.193}, {"member": "59°, (112)[1-10] symmetric tilt boundary", "note": "Few or none of the search's random starts led straight to this form, so a lower one may well exist.", "r²SCAN": 0.232, "PBEsol": 0.294, "RPBE": 0.219}, {"member": "97°, (111)[1-10] symmetric tilt boundary", "note": "Few or none of the search's random starts led straight to this form, so a lower one may well exist.", "r²SCAN": 0.449, "PBEsol": 0.479, "RPBE": 0.387}, {"member": "119°, (332)[1-10] symmetric tilt boundary", "r²SCAN": 0.221, "PBEsol": 0.216, "RPBE": 0.175}], "agreement": {"margin": 0.02, "all methods": {"on_each_member's_sign": {"agree": 4, "disagree": 0}, "on_each_pair's_order": {"agree": 3, "disagree": 0, "too_close_to_tell": 3}}, "PBEsol against r²SCAN": {"on_each_member's_sign": {"agree": 4, "disagree": 0}, "on_each_pair's_order": {"agree": 3, "disagree": 0, "too_close_to_tell": 3}, "mean_difference": 0.0275, "mean_absolute_difference_as_percent_of_the_mean_size": 10.7, "mean_absolute_difference_in_changes_between_members_as_percent_of_their_mean_size": 29.4}, "RPBE against r²SCAN": {"on_each_member's_sign": {"agree": 4, "disagree": 0}, "on_each_pair's_order": {"agree": 3, "disagree": 0, "too_close_to_tell": 3}, "mean_difference": -0.0363, "mean_absolute_difference_as_percent_of_the_mean_size": 13.0, "mean_absolute_difference_in_changes_between_members_as_percent_of_their_mean_size": 23.9}}}, {"quantity": "the work of separation, in J/m²", "methods_and_checks": ["DFT at 0 K in the DFT code, on the lowest form that a search with potentials found, but for any that was set aside. r²SCAN relaxed it, and PBEsol and RPBE are single points, scaled to their own bulk volumes. The boundary has the crystal's own composition. The parted faces keep the boundary's repeat, with no larger reconstruction, and may keep part of the boundary. A larger repeat or a further search may find a weaker cut. Our energies of conducting compounds' boundaries have no lab check, as we found no usable measurement."], "members": [{"member": "32°, (114)[1-10] symmetric tilt boundary", "r²SCAN": 2.29, "PBEsol": 2.45, "RPBE": 1.84}, {"member": "59°, (112)[1-10] symmetric tilt boundary", "note": "Few or none of the search's random starts led straight to this form, so a lower one may well exist.", "r²SCAN": 2.27, "PBEsol": 2.48, "RPBE": 1.83}, {"member": "97°, (111)[1-10] symmetric tilt boundary", "note": "Few or none of the search's random starts led straight to this form, so a lower one may well exist.", "r²SCAN": 2.24, "PBEsol": 2.4, "RPBE": 1.8}, {"member": "119°, (332)[1-10] symmetric tilt boundary", "r²SCAN": 2.38, "PBEsol": 2.56, "RPBE": 1.93}], "agreement": {"margin": 0.04, "all methods": {"on_each_member's_sign": {"agree": 4, "disagree": 0}, "on_each_pair's_order": {"agree": 3, "disagree": 0, "too_close_to_tell": 3}}, "PBEsol against r²SCAN": {"on_each_member's_sign": {"agree": 4, "disagree": 0}, "on_each_pair's_order": {"agree": 4, "disagree": 0, "too_close_to_tell": 2}, "mean_difference": 0.177, "mean_absolute_difference_as_percent_of_the_mean_size": 7.7, "mean_absolute_difference_in_changes_between_members_as_percent_of_their_mean_size": 38.6}, "RPBE against r²SCAN": {"on_each_member's_sign": {"agree": 4, "disagree": 0}, "on_each_pair's_order": {"agree": 3, "disagree": 0, "too_close_to_tell": 3}, "mean_difference": -0.445, "mean_absolute_difference_as_percent_of_the_mean_size": 19.4, "mean_absolute_difference_in_changes_between_members_as_percent_of_their_mean_size": 9.1}}}, {"quantity": "the excess volume, in Å³/Å²", "methods_and_checks": ["DFT at 0 K in the DFT code, on the lowest form that a search with potentials found, but for any that was set aside. r²SCAN relaxed it, and PBEsol and RPBE are single points, scaled to their own bulk volumes. The boundary has the crystal's own composition. The parted faces keep the boundary's repeat, with no larger reconstruction, and may keep part of the boundary. A larger repeat or a further search may find a weaker cut. Our energies of conducting compounds' boundaries have no lab check, as we found no usable measurement."], "members": [{"member": "32°, (114)[1-10] symmetric tilt boundary", "r²SCAN": 0.0}, {"member": "59°, (112)[1-10] symmetric tilt boundary", "note": "Few or none of the search's random starts led straight to this form, so a lower one may well exist.", "r²SCAN": 0.06}, {"member": "97°, (111)[1-10] symmetric tilt boundary", "note": "Few or none of the search's random starts led straight to this form, so a lower one may well exist.", "r²SCAN": 0.04}, {"member": "119°, (332)[1-10] symmetric tilt boundary", "r²SCAN": 0.11}]}]}